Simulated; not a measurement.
{"formula": "LaRhIr2", "space_group": "R-3m", "property": "orbital make-up of the electronic states", "method": {"name": "r²SCAN, with Löwdin's projections of the states", "program": "our DFT code", "known_error": "In our tests on 61 crystals, our DFT code and VASP agreed within 0.05 eV on a centre and 1 point on a share nine times in ten, but another choice of orbitals often changes a share by 10 to 60% of itself, and typically moves a centre by 0.1 eV, or by 0.3 for an early metal's d and 0.7 for a metal's p."}, "notes": ["Our DFT code projects the states on free atoms' orbitals, made orthogonal by Löwdin's method, and our own script averages over energy, so counts and shares are approximate.", "A shell's centre is the mean energy of the middle 80% of its filled states, over all its element's atoms, and its marks are the means around their 10% and 90% points. Its count includes its share of the bonds, so a formally empty shell has one too.", "Energies are from the Fermi level, and states are counted down to −12 eV, or −17 for La 5d. A shell may have gaps between its marks, so its centre is a mean and needn't be a level. Weight in a distant band can pull a mark far out, and the centre too.", "Densities of states are of both spins, and are converged to about 5%, except beside narrow peaks and in dips. Those at the Fermi level are averaged over about 0.1 eV, so beside a steep edge they take in its tail.", "The rest of the states lies in shells that aren't named, such as most elements' outer s, or in no orbital, as between the atoms. Most metals' empty p shells aren't projected on, so their neighbours' counts and shares take in part of that weight.", "The d shell of La is wide enough to take in part of the neighbours' states, so its weight in the filled states and at the Fermi level can be too high.", "The f shell of La is empty in the free atom, so its count is mixed in from other states, and its weight in the filled states and at the Fermi level depends much on the projection.", "These states are calculated without spin–orbit coupling, which would split Ir 5d."], "structure": {"cell": {"a": 5.347, "c": 26.685}, "sites": [["La", "3a", 0, 0, 0], ["La", "6c", 0, 0, 0.1392], ["Rh", "3b", 0, 0, 0.5], ["Rh", "6c", 0, 0, 0.3322], ["Ir", "18h", 0.1657, 0.8343, 0.4136]], "relaxed_in": "r²SCAN", "starting_structure": "a guess, made by putting other elements into another crystal's structure, and relaxing or resizing it with learned potentials"}, "values": {"filled_shells": {"La 5d": {"electrons_per_atom": 2.2, "centre_eV": -2.85, "lower_mark_eV": -5.5, "upper_mark_eV": -0.8}, "La 4f": {"electrons_per_atom": 0.2, "centre_eV": -1.86, "lower_mark_eV": -4.3, "upper_mark_eV": -0.4}, "Rh 4d": {"electrons_per_atom": 8.2, "centre_eV": -2.49, "lower_mark_eV": -4.8, "upper_mark_eV": -0.6}, "Ir 5d": {"electrons_per_atom": 7.9, "centre_eV": -2.89, "lower_mark_eV": -5.1, "upper_mark_eV": -0.7}}, "states_at_the_fermi_level_per_eV_per_atom": 0.93, "mean_states_per_eV_per_atom_in_ranges_from_the_fermi_level": {"−1.5 to 0 eV": 1.3, "−0.3 to 0 eV": 0.88, "0 to 0.3 eV": 0.78, "0 to 1.5 eV": 0.65}, "shares_at_the_fermi_level_percent": {"Ir 5d": 54, "Rh 4d": 28, "La 5d": 8, "La 4f": 2, "the rest": 8}, "states_at_the_fermi_level_per_eV_per_atom_of_its_element": {"La 5d": 0.3, "La 4f": 0.063, "Rh 4d": 1.04, "Ir 5d": 1.01}}, "ground_state": {"method": "r²SCAN", "program": "our DFT code", "energy_above_hull_meV_per_atom": 0, "magnetic_order": "none"}, "notes_on_the_results": {"notes": ["Within 1.5 eV of the Fermi level the density of states, per eV and atom and averaged over about 0.1 eV, is highest (1.89) at −0.90 eV. Within 1.5 eV of the Fermi level it is lowest (0.39) at +0.55 eV."]}, "run_times": {"this_property": ["Our DFT code, r²SCAN single point with density of states (12 atoms, 8×8×8 k-mesh, 15×15×15 k-mesh for the density of states): 49 s on 16 vCPUs (AMD EPYC)."]}}